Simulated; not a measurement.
{"material": "Pnma Sb₂Se₃(100) on P4₂/mnm SnO₂(100)", "family": "junctions of semiconductors and insulators", "design": {"substrate": "SnO2", "film": "Sb2Se3", "fit": 1}, "method": "One abrupt interface between two stoichiometric slabs in vacuum, at 0 K, with the film strained to the substrate. Indices are on the axes of each space group's standard setting. Each crystal was relaxed beforehand in r²SCAN+rVV10 in VASP. The learned potential PET-MAD ranked its faces and endings, and with D3 chose the arrangement, and but for magnetic metals and some other magnets set the film's thinning and inner displacements and each slab's far face, which DFT holds as they are. r²SCAN+rVV10 in our DFT code (PAW, 480 eV, dipole correction) relaxed up to 6 Å on each side of the interface, and the same atoms of each slab alone, for up to three pairs of endings. The values are those of the pair with the highest work of separation less the cost of its two cuts, which is the potential's less what the bare slabs gain in DFT. Band edges are those of the unstrained bulk crystals in HSE06, plus any spin–orbit shift from r²SCAN in VASP, lined up by the atoms' potentials in each slab's middle, and followed to the interface along any field there.", "check_against_measurements": {"summary": "The valence offsets were compared with published measurements on 103 pairs, whatever face was measured, and the conduction offsets on 40, many of them derived from measured gaps. They were 0.91 and 0.93 eV off (root mean square). Half of the valence offsets were within 0.38 eV, but 19 missed by over 1 eV, and the worst by 3.9 eV. Sorted afterwards, those with a face that is said to be made neutral by a partly filled plane, or with a warning of a field, did no better than predicting no change, and those with a gap of over 6 eV were about 1.2 eV off. The work and the dipole are unchecked. About a fifth of the library was added after this comparison: most of its magnets, ordered alloys and semimetals, every crystal of over 24 atoms, and those with Pr, Nd or a noble gas.", "properties": {"valence offset": {"bar": "missed, with a mean error in a change of 0.92 eV, against a bar of 0.35 and 1.76 for predicting no change", "least_change_taken_as_resolved": "0.95 eV"}, "conduction offset": {"bar": "missed, with a mean error in a change of 0.70 eV, against a bar of 0.35 and 1.42 for predicting no change", "least_change_taken_as_resolved": "0.95 eV"}}}, "warnings": ["Nothing tests how far the two crystals would react in time, or whether this interface could be grown. Other faces, endings or oxygen contents can give very different values."], "caution": "Some of these results are doubtful; see the notes after them.", "substrate": {"formula": "SnO2", "space_group": "P4_2/mnm", "lattice_lengths_A": [4.752, 4.752, 3.205], "face": "(100)", "cells_in_the_ending": 1, "outer_planes_before_relaxing": "O, Sn at 0.9 Å, O at 1.8 Å, O at 2.4 Å", "on_the_relaxed_bare_face": "each element's outermost atom lies at a depth of 0.0 Å for O and 1.0 Å for Sn", "hse06_gap_eV": 2.85, "r2scan_rvv10_gap_without_spin_orbit_coupling_eV": 1.75, "spin_orbit_coupling_included": true, "bare_ionisation_energy_eV": 9.29, "bare_electron_affinity_eV": 6.43}, "film": {"formula": "Sb2Se3", "space_group": "Pnma", "lattice_lengths_A": [11.993, 3.991, 11.636], "face": "(100)", "cells_in_the_ending": 1, "outer_planes_before_relaxing": "Se, SbSe at 0.9 Å, SbSe at 2.0 Å, SbSe at 3.0 Å", "on_the_relaxed_bare_face": "each element's outermost atom lies at a depth of 0.0 Å for Se and 0.9 Å for Sb", "note": "The lattice lengths are the unstrained crystal's, and the bare levels the strained film's.", "hse06_gap_eV": 1.34, "r2scan_rvv10_gap_without_spin_orbit_coupling_eV": 1.12, "spin_orbit_coupling_included": true, "bare_ionisation_energy_eV": 5.48, "bare_electron_affinity_eV": 4.14}, "fit": "2 cells of Sb₂Se₃(100) on 6 of SnO₂(100), with [010] along [01-2], in 91.4 Å² and 224 atoms; the film is strained by +1.5% and −3.1% in the plane and +1.3% along its normal", "values": {"valence_offset_eV": 2.76, "conduction_offset_eV": 1.25, "work_of_separation_J_per_m2": 0.33, "shortest_distance_across_A": 2.27, "interface_dipole_eV": -1.04, "alignment": "staggered (type II), with the lower conduction edge in SnO₂ and the higher valence edge in Sb₂Se₃"}, "standard_errors": {"valence_offset_eV": 0.2, "conduction_offset_eV": 0.2, "interface_dipole_eV": 0.2}, "definitions": {"valence_offset_eV": "The film's valence edge less the substrate's.", "conduction_offset_eV": "The film's conduction edge less the substrate's.", "work_of_separation_J_per_m2": "The energy to part the interface into two relaxed slabs, with the film still strained.", "shortest_distance_across_A": "The shortest distance between an atom of the substrate and one of the film.", "interface_dipole_eV": "How far joining raises the film's levels against the substrate's, from where a common vacuum level puts them.", "standard_errors": "Rough allowances for tied endings, a field in a slab, charge in r²SCAN's bands or a semimetal's gap on the k-mesh. They aren't statistical, and leave out the method's own error."}, "search": ["the learned potential PET-MAD, with D3's dispersion, relaxed 32 placings, and has a work of separation of 0.35 J/m² for this one", "SnO₂ ends, before relaxing and in one cell of its face, in O, Sn at 0.9 Å, O at 1.8 Å, O at 2.4 Å", "Sb₂Se₃ ends, before relaxing and in one cell of its face, in Se, SbSe at 0.9 Å, SbSe at 2.0 Å, SbSe at 3.0 Å"], "other_endings": [], "bonding": "shortest distance across 2.27 Å (Sb–O, the film's atom first); contacts within 1.17 times their covalent radii and 0.7 Å of both atoms' shortest: Sb–O 1.1 per nm² at 2.27 Å, Se–Sn 2.2 per nm² at 2.75–2.86 Å", "structure": {"cell_A": [[6.41, 4.752, 0.0], [-6.41, 9.504, 0.0], [0.0, 0.0, 57.6]], "symbols": "O Sn O O Sn O O Sn O O Sn O O Sn O O Sn O O Sn O O Sn O O Sn O O Sn O O Sn O O Sn O O Sn O O Sn O O Sn O O Sn O O Sn O O Sn O O Sn O O Sn O O Sn O O Sn O O Sn O O Sn O O Sn O O Sn O O Sn O O Sn O O Sn O O Sn O O Sn O O Sn O O Sn O O Sn O O Sn O O Sn O O Sn O O Sn O O Sn O O Sn O O Sn O O Sn O O Sn O O Sn O O Sn O O Sn O O Sn O O Sn O Se Sb Se Se Sb Sb Se Se Sb Se Se Sb Se Se Sb Sb Se Se Sb Se Se Sb Se Se Sb Sb Se Se Sb Se Se Sb Se Se Sb Sb Se Se Sb Se Se Sb Se Se Sb Sb Se Se Sb Se Se Sb Se Se Sb Sb Se Se Sb Se Se Sb Se Se Sb Sb Se Se Sb Se Se Sb Se Se Sb Sb Se Se Sb Se", "substrate_atoms": 144, "positions_from_the_learned_potential_A": [[-3.21, 6.48, 6.94], [-1.6, 7.07, 7.98], [-3.2, 8.18, 8.84], [-1.6, 5.72, 9.49], [-3.21, 4.76, 10.38], [-1.6, 8.57, 11.29], [-3.2, 6.2, 11.84], [-1.6, 7.13, 12.75], [-3.2, 8.05, 13.67], [-1.6, 5.68, 14.2], [-3.2, 4.75, 15.13], [-1.6, 8.58, 16.05], [-3.2, 6.2, 16.58], [-1.6, 7.13, 17.5], [-3.2, 8.05, 18.43], [-1.6, 5.68, 18.96], [-3.2, 4.75, 19.88], [-1.59, 8.6, 20.81], [-3.21, 6.2, 21.35], [-1.61, 7.15, 22.23], [-3.18, 8.13, 23.15], [-1.62, 5.81, 23.77], [3.19, 9.47, 24.64], [-1.56, 8.87, 25.72], [-3.21, 11.23, 6.94], [-1.6, 11.83, 7.98], [3.2, 3.43, 8.84], [-1.6, 10.48, 9.49], [-3.21, 9.51, 10.38], [4.81, 3.82, 11.29], [-3.2, 10.95, 11.84], [-1.6, 11.88, 12.75], [3.2, 3.3, 13.67], [-1.6, 10.43, 14.2], [-3.2, 9.5, 15.13], [4.81, 3.83, 16.05], [-3.2, 10.96, 16.58], [-1.6, 11.88, 17.5], [3.2, 3.3, 18.43], [-1.6, 10.43, 18.96], [-3.2, 9.5, 19.88], [4.8, 3.84, 20.81], [-3.2, 10.93, 21.38], [-1.58, 11.89, 22.24], [3.17, 3.31, 23.14], [-1.53, 10.55, 23.77], [-3.13, 9.54, 24.62], [4.74, 3.68, 25.46], [-0.0, 1.73, 6.94], [1.6, 2.32, 7.98], [0.0, 3.43, 8.84], [-4.81, 10.48, 9.49], [-0.0, 0.01, 10.38], [1.6, 3.82, 11.29], [0.0, 1.45, 11.84], [1.6, 2.38, 12.75], [0.0, 3.3, 13.67], [-4.81, 10.43, 14.2], [0.0, 0.0, 15.13], [1.6, 3.83, 16.05], [-0.0, 1.45, 16.58], [1.6, 2.38, 17.5], [0.0, 3.3, 18.43], [-4.81, 10.43, 18.96], [0.0, 0.0, 19.88], [1.59, 3.83, 20.82], [-0.03, 1.41, 21.4], [1.59, 2.35, 22.24], [-0.01, 3.28, 23.21], [-4.81, 10.52, 23.83], [0.03, 14.19, 24.7], [1.56, 4.28, 25.75], [-0.0, 6.48, 6.94], [1.6, 7.07, 7.98], [0.0, 8.18, 8.84], [1.6, 5.72, 9.49], [-0.0, 4.76, 10.38], [1.6, 8.57, 11.29], [0.0, 6.2, 11.84], [1.6, 7.13, 12.75], [0.0, 8.05, 13.67], [1.6, 5.68, 14.2], [-0.0, 4.75, 15.13], [1.6, 8.58, 16.05], [0.0, 6.2, 16.58], [1.6, 7.13, 17.5], [0.0, 8.05, 18.43], [1.6, 5.68, 18.96], [-0.0, 4.75, 19.88], [1.61, 8.59, 20.81], [-0.01, 6.2, 21.34], [1.6, 7.13, 22.22], [0.01, 8.07, 23.17], [1.57, 5.76, 23.72], [-0.04, 4.74, 24.62], [1.62, 8.92, 25.77], [-0.0, 11.23, 6.94], [1.6, 11.83, 7.98], [0.0, 12.93, 8.84], [1.6, 10.48, 9.49], [-0.0, 9.51, 10.38], [-4.81, 8.57, 11.29], [0.0, 10.95, 11.84], [-4.81, 7.13, 12.75], [0.0, 12.8, 13.67], [1.6, 10.43, 14.2], [-0.0, 9.5, 15.13], [-4.81, 8.58, 16.05], [0.0, 10.96, 16.58], [-4.81, 7.13, 17.5], [0.0, 12.8, 18.43], [1.6, 10.43, 18.96], [-0.0, 9.5, 19.88], [-4.81, 8.6, 20.81], [0.02, 10.96, 21.35], [-4.79, 7.16, 22.26], [0.01, 12.88, 23.16], [1.61, 10.54, 23.78], [0.04, 9.43, 24.65], [-4.66, 8.61, 25.61], [3.2, 6.48, 6.94], [4.81, 7.07, 7.98], [3.2, 8.18, 8.84], [4.81, 5.72, 9.49], [3.2, 4.76, 10.38], [-1.6, 3.82, 11.29], [3.2, 6.2, 11.84], [4.81, 7.13, 12.75], [3.2, 8.05, 13.67], [4.81, 5.68, 14.2], [3.2, 4.75, 15.13], [-1.6, 3.83, 16.05], [3.2, 6.2, 16.58], [4.81, 7.13, 17.5], [3.2, 8.05, 18.43], [4.81, 5.68, 18.96], [3.2, 4.75, 19.88], [-1.6, 3.83, 20.83], [3.22, 6.17, 21.38], [4.8, 7.12, 22.29], [3.19, 8.05, 23.19], [4.78, 5.77, 23.93], [3.14, 4.68, 24.59], [-1.63, 4.16, 25.71], [1.35, 8.38, 50.66], [0.74, 5.84, 49.77], [-1.98, 9.72, 49.82], [3.53, 5.36, 48.59], [0.37, 9.91, 48.57], [3.15, 2.38, 47.61], [0.14, 6.63, 47.4], [-0.78, 11.89, 46.5], [2.86, 6.29, 46.27], [2.32, 3.63, 45.44], [0.71, 9.57, 44.46], [-1.93, 9.83, 43.67], [0.76, 5.98, 43.48], [-1.44, 12.6, 42.54], [1.56, 8.24, 42.28], [2.11, 3.8, 41.54], [-1.3, 8.96, 41.29], [2.9, 6.08, 40.35], [-0.81, 11.73, 40.17], [2.95, 2.47, 39.36], [1.35, 8.41, 38.38], [0.79, 5.79, 37.6], [-1.9, 9.62, 37.41], [3.51, 5.39, 36.46], [0.51, 9.74, 36.2], [-3.26, 11.81, 35.47], [0.16, 6.65, 35.21], [-0.84, 11.91, 34.28], [2.87, 6.26, 34.09], [2.32, 3.63, 33.29], [0.59, 9.54, 32.36], [-2.09, 9.82, 31.36], [0.71, 5.96, 31.4], [-1.48, 12.41, 29.99], [1.37, 8.4, 30.17], [1.85, 4.26, 29.68], [-1.3, 8.76, 29.11], [2.88, 6.18, 28.16], [-1.1, 12.08, 27.29], [-3.61, 11.48, 26.9], [-1.86, 6.01, 50.66], [3.94, 8.21, 49.77], [1.22, 12.09, 49.82], [0.33, 2.98, 48.59], [-2.84, 7.53, 48.57], [6.35, 4.75, 47.61], [3.34, 9.01, 47.4], [-3.99, 9.52, 46.5], [-0.34, 3.91, 46.27], [5.52, 6.01, 45.44], [-2.49, 7.2, 44.46], [1.28, 12.2, 43.67], [3.97, 8.36, 43.48], [-4.65, 10.22, 42.54], [-1.65, 5.87, 42.28], [5.32, 6.17, 41.54], [1.9, 11.34, 41.29], [-0.31, 3.7, 40.35], [-4.01, 9.36, 40.17], [6.16, 4.84, 39.36], [-1.86, 6.04, 38.38], [4.0, 8.17, 37.6], [1.3, 12.0, 37.41], [0.3, 3.01, 36.46], [-2.7, 7.37, 36.2], [-0.05, 14.19, 35.47], [3.37, 9.02, 35.21], [-4.04, 9.53, 34.28], [-0.33, 3.88, 34.09], [5.52, 6.01, 33.29], [-2.65, 7.24, 32.33], [1.01, 12.25, 31.28], [3.85, 8.39, 31.42], [-4.7, 10.08, 30.36], [-1.86, 6.07, 30.13], [5.03, 6.65, 29.71], [1.87, 11.03, 29.11], [-0.33, 3.85, 28.27], [-4.14, 9.12, 27.88], [-0.21, 0.44, 27.4]], "relaxed_positions_A": [[-3.21, 6.48, 6.94], [-1.6, 7.07, 7.98], [-3.2, 8.18, 8.84], [-1.6, 5.72, 9.49], [-3.21, 4.76, 10.38], [-1.6, 8.57, 11.29], [-3.2, 6.2, 11.84], [-1.6, 7.13, 12.75], [-3.2, 8.05, 13.67], [-1.6, 5.68, 14.2], [-3.2, 4.75, 15.13], [-1.6, 8.58, 16.05], [-3.2, 6.2, 16.58], [-1.6, 7.13, 17.5], [-3.2, 8.05, 18.43], [-1.6, 5.68, 18.96], [-3.2, 4.75, 19.88], [-1.6, 8.58, 20.78], [-3.21, 6.2, 21.34], [-1.61, 7.15, 22.24], [-3.18, 8.15, 23.11], [-1.62, 5.81, 23.77], [3.19, 9.46, 24.63], [-1.55, 8.75, 25.64], [-3.21, 11.23, 6.94], [-1.6, 11.83, 7.98], [3.2, 3.43, 8.84], [-1.6, 10.48, 9.49], [-3.21, 9.51, 10.38], [4.81, 3.82, 11.29], [-3.2, 10.95, 11.84], [-1.6, 11.88, 12.75], [3.2, 3.3, 13.67], [-1.6, 10.43, 14.2], [-3.2, 9.5, 15.13], [4.81, 3.83, 16.05], [-3.2, 10.96, 16.58], [-1.6, 11.88, 17.5], [3.2, 3.3, 18.43], [-1.6, 10.43, 18.96], [-3.2, 9.5, 19.88], [4.8, 3.82, 20.79], [-3.2, 10.94, 21.35], [-1.59, 11.88, 22.24], [3.17, 3.33, 23.1], [-1.54, 10.54, 23.77], [-3.15, 9.52, 24.66], [4.74, 3.67, 25.42], [-0.0, 1.73, 6.94], [1.6, 2.32, 7.98], [0.0, 3.43, 8.84], [-4.81, 10.48, 9.49], [-0.0, 0.01, 10.38], [1.6, 3.82, 11.29], [0.0, 1.45, 11.84], [1.6, 2.38, 12.75], [0.0, 3.3, 13.67], [-4.81, 10.43, 14.2], [0.0, 0.0, 15.13], [1.6, 3.83, 16.05], [0.0, 1.45, 16.58], [1.6, 2.38, 17.5], [0.0, 3.3, 18.43], [-4.81, 10.43, 18.96], [0.0, 0.0, 19.88], [1.59, 3.82, 20.79], [-0.02, 1.42, 21.37], [1.59, 2.35, 22.24], [-0.01, 3.31, 23.18], [-4.82, 10.53, 23.81], [0.04, 14.18, 24.69], [1.56, 4.23, 25.72], [-0.0, 6.48, 6.94], [1.6, 7.07, 7.98], [0.0, 8.18, 8.84], [1.6, 5.72, 9.49], [-0.0, 4.76, 10.38], [1.6, 8.57, 11.29], [0.0, 6.2, 11.84], [1.6, 7.13, 12.75], [0.0, 8.05, 13.67], [1.6, 5.68, 14.2], [0.0, 4.75, 15.13], [1.6, 8.58, 16.05], [0.0, 6.2, 16.58], [1.6, 7.13, 17.5], [0.0, 8.05, 18.43], [1.6, 5.68, 18.96], [0.0, 4.75, 19.88], [1.61, 8.57, 20.78], [-0.01, 6.2, 21.32], [1.6, 7.13, 22.22], [0.02, 8.09, 23.13], [1.58, 5.76, 23.71], [-0.04, 4.73, 24.62], [1.62, 8.87, 25.72], [-0.0, 11.23, 6.94], [1.6, 11.83, 7.98], [0.0, 12.93, 8.84], [1.6, 10.48, 9.49], [-0.0, 9.51, 10.38], [-4.81, 8.57, 11.29], [0.0, 10.95, 11.84], [-4.81, 7.13, 12.75], [0.0, 12.8, 13.67], [1.6, 10.43, 14.2], [0.0, 9.5, 15.13], [-4.81, 8.58, 16.05], [0.0, 10.96, 16.58], [-4.81, 7.13, 17.5], [0.0, 12.8, 18.43], [1.6, 10.43, 18.96], [0.0, 9.5, 19.88], [-4.81, 8.59, 20.78], [0.02, 10.96, 21.34], [-4.79, 7.17, 22.26], [0.0, 12.89, 23.11], [1.61, 10.54, 23.77], [0.03, 9.43, 24.64], [-4.71, 8.53, 25.49], [3.2, 6.48, 6.94], [4.81, 7.07, 7.98], [3.2, 8.18, 8.84], [4.81, 5.72, 9.49], [3.2, 4.76, 10.38], [-1.6, 3.82, 11.29], [3.2, 6.2, 11.84], [4.81, 7.13, 12.75], [3.2, 8.05, 13.67], [4.81, 5.68, 14.2], [3.2, 4.75, 15.13], [-1.6, 3.83, 16.05], [3.2, 6.2, 16.58], [4.81, 7.13, 17.5], [3.2, 8.05, 18.43], [4.81, 5.68, 18.96], [3.2, 4.75, 19.88], [-1.6, 3.82, 20.81], [3.22, 6.18, 21.36], [4.8, 7.12, 22.29], [3.19, 8.07, 23.16], [4.78, 5.78, 23.9], [3.16, 4.67, 24.59], [-1.63, 4.12, 25.68], [1.41, 8.38, 50.67], [0.8, 5.83, 49.78], [-1.92, 9.71, 49.84], [3.6, 5.35, 48.61], [0.43, 9.91, 48.59], [3.21, 2.37, 47.63], [0.2, 6.63, 47.41], [-0.72, 11.89, 46.52], [2.92, 6.29, 46.29], [2.38, 3.63, 45.45], [0.78, 9.57, 44.48], [-1.86, 9.82, 43.68], [0.83, 5.98, 43.49], [-1.38, 12.6, 42.56], [1.62, 8.24, 42.3], [2.18, 3.79, 41.55], [-1.24, 8.96, 41.3], [2.96, 6.07, 40.37], [-0.74, 11.73, 40.18], [3.02, 2.46, 39.37], [1.41, 8.41, 38.4], [0.86, 5.79, 37.61], [-1.84, 9.62, 37.42], [3.57, 5.38, 36.48], [0.57, 9.74, 36.22], [-3.19, 11.81, 35.48], [0.23, 6.64, 35.23], [-0.77, 11.91, 34.29], [2.94, 6.25, 34.1], [2.38, 3.63, 33.3], [0.62, 9.53, 32.38], [-2.13, 9.87, 31.39], [0.68, 6.0, 31.44], [-1.48, 12.38, 29.93], [1.39, 8.4, 30.18], [1.83, 4.3, 29.73], [-1.32, 8.78, 29.15], [2.84, 6.18, 28.15], [-1.03, 12.05, 27.29], [-3.53, 11.39, 26.78], [-1.79, 6.0, 50.67], [4.01, 8.21, 49.78], [1.29, 12.09, 49.84], [0.39, 2.98, 48.61], [-2.77, 7.53, 48.59], [6.42, 4.75, 47.63], [3.41, 9.0, 47.41], [-3.92, 9.51, 46.52], [-0.28, 3.91, 46.29], [5.59, 6.0, 45.45], [-2.43, 7.19, 44.48], [1.34, 12.2, 43.68], [4.03, 8.35, 43.49], [-4.58, 10.22, 42.56], [-1.58, 5.86, 42.3], [5.38, 6.17, 41.55], [1.97, 11.33, 41.3], [-0.24, 3.7, 40.37], [-3.95, 9.35, 40.18], [6.22, 4.84, 39.37], [-1.79, 6.03, 38.4], [4.06, 8.16, 37.61], [1.37, 12.0, 37.42], [0.37, 3.01, 36.48], [-2.63, 7.36, 36.22], [0.01, 14.19, 35.48], [3.43, 9.02, 35.23], [-3.98, 9.53, 34.29], [-0.27, 3.88, 34.1], [5.59, 6.0, 33.3], [-2.67, 7.24, 32.31], [1.02, 12.17, 31.37], [3.87, 8.39, 31.41], [-4.7, 10.1, 30.38], [-1.85, 6.09, 30.1], [5.0, 6.65, 29.7], [1.86, 11.04, 29.15], [-0.29, 3.81, 28.25], [-4.15, 9.14, 27.99], [-0.23, 0.43, 27.38]], "largest_force_eV_per_A": 0.065}, "notes_on_the_results": {"warnings": ["In r²SCAN's narrower gaps the two crystals' bands overlap, so charge that passes between them may make the offsets too small."]}, "run_times": ["structure search with the learned potential PET-MAD and D3 (224 atoms): 482 s on 16 vCPUs (Intel Xeon).", "r²SCAN+rVV10 potentials and edges of a bulk crystal in our DFT code, 2 runs (6 to 20 atoms): 6 to 27 s each on 16 vCPUs (AMD EPYC, Intel Xeon).", "HSE06 band edges of a bulk crystal in our DFT code, 2 runs (6 to 20 atoms): 5 to 43 s each on 16 vCPUs (AMD EPYC).", "r²SCAN+rVV10 relaxation of a slab in our DFT code, 3 runs (80 to 224 atoms): 116 to 1,047 s each on 16 vCPUs (AMD EPYC).", "r²SCAN+rVV10 single point of a slab in our DFT code, 3 runs (80 to 224 atoms): 88 to 450 s each on 16 vCPUs (AMD EPYC)."]}